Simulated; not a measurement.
{"material": "Fm-3m TaC(100) on Pnma BaH₂(011)", "family": "metals on semiconductors and insulators", "design": {"substrate": "BaH2", "film": "TaC", "fit": 1}, "method": "One abrupt interface between two stoichiometric slabs in vacuum, at 0 K, with the film strained to the substrate. Indices are on the axes of each space group's standard setting. Each crystal was relaxed beforehand in r²SCAN+rVV10 in VASP. The learned potential PET-MAD ranked its faces and endings, and with D3 chose the arrangement, and but for magnetic metals and some other magnets set the film's thinning and inner displacements and each slab's far face, which DFT holds as they are. r²SCAN+rVV10 in our DFT code (PAW, 480 eV, dipole correction) relaxed up to 6 Å on each side of the interface, and the same atoms of each slab alone, for up to three pairs of endings. The values are those of the pair with the highest work of separation less the cost of its two cuts, which is the potential's less what the bare slabs gain in DFT. Band edges are those of the unstrained bulk crystals in HSE06, plus any spin–orbit shift, lined up by the atoms' potentials in each slab's middle, and followed to the interface along any field there. The spin–orbit shifts of BaH₂ are from r²SCAN in VASP.", "check_against_measurements": {"summary": "The barriers were compared with published measurements on 249 pairs, whatever face was measured and with a pair's two barriers related by its measured gap, and were 0.45 eV off for electrons and 0.53 for holes (root mean square), with the largest misses on wide gaps. Their differences between two substrates under one metal beat predicting none, though for electrons only narrowly without the gaps of over 5 eV, but those between two metals on one substrate didn't: they were 0.44 eV off against 0.38, though 70% of those measured at 0.2 eV or more had the right sign. The works were compared with those of 62 pairs, mostly from liquid drops on ceramics or glass and then raised by 28% (the median by which the solid metals' calculated surface energies exceed their liquids' measured surface tensions), and were 0.76 J/m² too high on average, most of all on nitrides, SiC and diamond, and their differences were worse than predicting none (1.04 against 0.54 J/m²). The dipole is unchecked. Where two metals' barriers were calculated to differ by 0.65 eV or more, the measured difference was typically a third of that, so a ranking of metals is the calculation's, and may not hold in real contacts. The 25 electron barriers that were calculated at 0.6 eV or less, with 1.5 eV or more for holes, were 0.5 eV too low on average. About a fifth of the library was added after this comparison: most of its magnets, ordered alloys and semimetals, every crystal of over 24 atoms, and those with Pr, Nd or a noble gas. Eleven electron barriers with those metals, seven of them Cr's, were then 0.77 eV off, or 0.43 without Cr on BN, which was 2.2 eV too low. Three more were stopped unfinished.", "properties": {"electron barrier": {"bar": "missed, with an error in a change of substrate of 0.63 eV, against a bar of 0.40 and 1.31 for predicting no change", "least_change_taken_as_resolved": "0.65 eV"}, "hole barrier": {"bar": "missed, with an error in a change of substrate of 0.80 eV, against a bar of 0.40 and 1.71 for predicting no change", "least_change_taken_as_resolved": "0.8 eV"}}, "failed": {"a barrier's change between two metals on one substrate": "an error of 0.44 eV, against a bar of 0.40 and 0.38 for predicting no change", "work of separation": "an error in a change of 1.04 J/m², against a bar of 0.45 and 0.54 for predicting no change"}}, "known_limit": "Against measurements of liquid metals on crystals with a gap, this method's works of separation did worse than predicting no change. They are those of ideal, clean faces, and can be many times the measured ones, above all on diamond, SiC and nitrides.", "warnings": ["Nothing tests how far the two crystals would react in time, or whether this interface could be grown. Other faces, endings or oxygen contents can give very different values."], "caution": "Some of these results are doubtful; see the notes after them.", "substrate": {"formula": "BaH2", "space_group": "Pnma", "lattice_lengths_A": [6.746, 4.127, 7.827], "face": "(011)", "cells_in_the_ending": 1, "outer_planes_before_relaxing": "H₂, Ba₂H₂ at 1.0 Å, Ba₂H₂ at 2.2 Å", "on_the_relaxed_bare_face": "each element's outermost atom lies at a depth of 0.0 Å for H and 0.7 Å for Ba", "hse06_gap_eV": 3.79, "r2scan_rvv10_gap_without_spin_orbit_coupling_eV": 3.29, "spin_orbit_coupling_included": true, "bare_ionisation_energy_eV": 5.34, "bare_electron_affinity_eV": 1.55}, "film": {"formula": "TaC", "space_group": "Fm-3m", "lattice_lengths_A": [4.455, 4.455, 4.455], "face": "(100)", "cells_in_the_ending": 1, "outer_planes_before_relaxing": "TaC, TaC at 2.2 Å", "on_the_relaxed_bare_face": "each element's outermost atom lies at a depth of 0.0 Å for C and 0.2 Å for Ta", "note": "The lattice lengths are the unstrained crystal's, and the bare levels the strained film's.", "bare_work_function_eV": 3.6}, "fit": "12 cells of TaC(100) on 2 of BaH₂(011), with [010] along [01-1], in 119.4 Å² and 264 atoms; the film is strained by +0.9% and −0.7% in the plane and +0.2% along its normal", "values": {"electron_barrier_eV": 0.58, "hole_barrier_eV": 3.21, "work_of_separation_J_per_m2": 1.37, "shortest_distance_across_A": 1.87, "interface_dipole_eV": 1.47}, "standard_errors": {}, "definitions": {"electron_barrier_eV": "The substrate's conduction edge less the Fermi level.", "hole_barrier_eV": "The Fermi level less the substrate's valence edge.", "work_of_separation_J_per_m2": "The energy to part the interface into two relaxed slabs, with the film still strained.", "shortest_distance_across_A": "The shortest distance between an atom of the substrate and one of the film.", "interface_dipole_eV": "How far joining raises the film's levels against the substrate's, from where a common vacuum level puts them."}, "search": ["the learned potential PET-MAD, with D3's dispersion, relaxed 32 placings, and has a work of separation of 1.29 J/m² for this one", "BaH₂ ends, before relaxing and in one cell of its face, in H₂, Ba₂H₂ at 1.0 Å, Ba₂H₂ at 2.2 Å", "TaC ends, before relaxing and in one cell of its face, in TaC, TaC at 2.2 Å"], "other_endings": [], "bonding": "shortest distance across 1.87 Å (Ta–H, the film's atom first); contacts within 1.17 times their covalent radii and 0.7 Å of both atoms' shortest: Ta–H 6.7 per nm² at 1.87–1.99 Å, C–Ba 5.0 per nm² at 2.82–3.35 Å, Ta–Ba 3.4 per nm² at 3.04–3.70 Å", "structure": {"cell_A": [[0.0, 8.848, 0.0], [-13.493, 0.0, 0.0], [0.0, 0.0, 43.2]], "symbols": "H H H H Ba Ba Ba Ba H H H H H H H H Ba Ba Ba Ba H H H H H H H H Ba Ba Ba Ba H H H H H H H H Ba Ba Ba Ba H H H H H H H H Ba Ba Ba Ba H H H H H H H H Ba Ba Ba Ba H H H H H H H H Ba Ba Ba Ba H H H H H H H H Ba Ba Ba Ba H H H H H H H H Ba Ba Ba Ba H H H H H H H H Ba Ba Ba Ba H H H H Ta C Ta C Ta C Ta C Ta C Ta C Ta C Ta C Ta C Ta C Ta C Ta C Ta C Ta C Ta C Ta C Ta C Ta C Ta C Ta C Ta C Ta C Ta C Ta C Ta C Ta C Ta C Ta C Ta C Ta C Ta C Ta C Ta C Ta C Ta C Ta C Ta C Ta C Ta C Ta C Ta C Ta C Ta C Ta C Ta C Ta C Ta C Ta C Ta C Ta C Ta C Ta C Ta C Ta C Ta C Ta C Ta C Ta C Ta C Ta C Ta C Ta C Ta C Ta C Ta C Ta C Ta C Ta C Ta C Ta C Ta C Ta C", "substrate_atoms": 120, "positions_from_the_learned_potential_A": [[-0.46, 4.47, 6.6], [-2.91, 0.05, 6.62], [-5.77, 7.07, 7.16], [-4.35, 2.64, 7.16], [-1.8, 2.37, 7.34], [-1.57, 6.79, 7.34], [-5.12, 4.83, 8.31], [-4.99, 0.41, 8.31], [-0.82, 0.18, 8.42], [-2.55, 4.6, 8.43], [-6.64, 2.83, 9.44], [-3.48, 7.25, 9.44], [-0.28, 6.34, 9.91], [-3.1, 1.92, 9.92], [-5.71, 0.18, 10.82], [-4.41, 4.6, 10.82], [-1.8, 4.29, 10.97], [-1.57, 8.72, 10.97], [-4.99, 6.84, 11.98], [-5.13, 2.42, 11.98], [-0.98, 2.11, 12.14], [-2.39, 6.54, 12.14], [-6.55, 4.79, 13.06], [-3.57, 0.37, 13.06], [-0.2, 8.28, 13.55], [-3.17, 3.85, 13.55], [-5.76, 2.11, 14.48], [-4.36, 6.53, 14.48], [-1.75, 6.23, 14.64], [-1.62, 1.8, 14.64], [-4.99, 8.77, 15.63], [-5.13, 4.34, 15.63], [-0.98, 4.04, 15.79], [-2.39, 8.46, 15.79], [-6.55, 6.72, 16.71], [-3.57, 2.29, 16.71], [-0.2, 1.35, 17.21], [-3.17, 5.78, 17.21], [-5.76, 4.03, 18.13], [-4.36, 8.46, 18.13], [-1.75, 8.15, 18.29], [-1.62, 3.73, 18.29], [-4.95, 1.85, 19.27], [-5.17, 6.28, 19.28], [-0.97, 5.96, 19.42], [-2.36, 1.54, 19.53], [-6.54, 8.69, 20.46], [-3.59, 4.27, 20.46], [-0.34, 3.24, 20.72], [-3.07, 7.71, 20.94], [-5.99, 6.02, 21.8], [-4.13, 1.59, 21.8], [-1.55, 1.31, 22.14], [-1.39, 5.72, 22.01], [-5.08, 3.79, 22.74], [-5.07, 8.23, 22.73], [-0.65, 8.0, 23.45], [-0.69, 3.51, 23.48], [-6.78, 1.38, 23.56], [-3.29, 5.79, 23.58], [-7.2, 4.47, 6.6], [-9.66, 0.05, 6.62], [-12.51, 7.07, 7.16], [-11.09, 2.64, 7.16], [-8.55, 2.37, 7.34], [-8.31, 6.79, 7.34], [-11.87, 4.83, 8.31], [-11.74, 0.41, 8.31], [-7.57, 0.18, 8.42], [-9.29, 4.6, 8.43], [-13.39, 2.83, 9.44], [-10.23, 7.25, 9.44], [-7.02, 6.34, 9.91], [-9.85, 1.92, 9.92], [-12.46, 0.18, 10.82], [-11.15, 4.6, 10.82], [-8.55, 4.29, 10.97], [-8.32, 8.72, 10.97], [-11.74, 6.84, 11.98], [-11.87, 2.42, 11.98], [-7.73, 2.11, 12.14], [-9.14, 6.54, 12.14], [-13.29, 4.79, 13.06], [-10.32, 0.37, 13.06], [-6.95, 8.28, 13.55], [-9.92, 3.85, 13.55], [-12.51, 2.11, 14.48], [-11.1, 6.53, 14.48], [-8.5, 6.23, 14.64], [-8.37, 1.8, 14.64], [-11.74, 8.77, 15.63], [-11.87, 4.34, 15.63], [-7.73, 4.04, 15.79], [-9.14, 8.46, 15.79], [-13.29, 6.72, 16.71], [-10.32, 2.29, 16.71], [-6.95, 1.35, 17.21], [-9.92, 5.78, 17.21], [-12.51, 4.03, 18.13], [-11.1, 8.46, 18.13], [-8.5, 8.15, 18.29], [-8.37, 3.73, 18.29], [-11.76, 1.85, 19.11], [-11.84, 6.27, 19.11], [-7.76, 5.97, 19.52], [-9.15, 1.54, 19.42], [-13.39, 8.65, 20.33], [-10.22, 4.24, 20.31], [-7.06, 3.28, 20.93], [-9.77, 7.67, 20.71], [-12.48, 5.91, 21.44], [-11.12, 1.49, 21.43], [-8.71, 1.3, 22.02], [-8.57, 5.73, 22.15], [-11.83, 3.66, 22.5], [-11.74, 8.09, 22.5], [-9.36, 7.93, 23.48], [-9.41, 3.57, 23.45], [-12.02, 1.42, 23.6], [-11.47, 5.84, 23.6], [-2.77, 3.57, 36.37], [-2.77, 5.78, 36.6], [-0.52, 3.57, 34.24], [-2.77, 3.57, 34.32], [-2.77, 3.57, 32.07], [-2.77, 1.36, 32.07], [-0.51, 3.57, 29.82], [-2.77, 3.57, 29.86], [-2.69, 3.61, 27.66], [-0.5, 3.56, 27.59], [-0.61, 3.56, 25.41], [-2.83, 3.55, 25.3], [-5.02, 5.78, 36.37], [-5.02, 7.99, 36.6], [-2.77, 5.78, 34.24], [-5.02, 5.78, 34.32], [-5.02, 5.78, 32.07], [-5.02, 3.57, 32.07], [-2.76, 5.78, 29.84], [-5.03, 5.78, 29.89], [-4.96, 5.77, 27.73], [-2.77, 5.78, 27.62], [-2.85, 5.78, 25.44], [-5.05, 5.77, 25.38], [-2.77, 7.99, 36.37], [-2.77, 1.36, 36.6], [-0.52, 7.99, 34.24], [-2.77, 7.99, 34.32], [-2.77, 7.99, 32.07], [-2.77, 5.78, 32.07], [-0.52, 7.99, 29.81], [-2.77, 7.99, 29.86], [-2.69, 7.95, 27.65], [-0.5, 7.99, 27.58], [-0.61, 8.0, 25.4], [-2.83, 8.01, 25.29], [-5.02, 1.36, 36.37], [-5.02, 3.57, 36.6], [-2.77, 1.35, 34.24], [-5.02, 1.35, 34.32], [-5.02, 1.36, 32.07], [-5.02, 7.99, 32.07], [-2.76, 1.35, 29.84], [-5.02, 1.35, 29.89], [-5.08, 1.35, 27.72], [-2.78, 1.35, 27.64], [-2.83, 1.36, 25.61], [-4.99, 1.35, 25.37], [-7.27, 3.57, 36.37], [-7.27, 5.78, 36.6], [-5.02, 3.57, 34.24], [-7.27, 3.57, 34.32], [-7.27, 3.57, 32.07], [-7.27, 1.36, 32.07], [-5.02, 3.57, 29.87], [-7.27, 3.57, 29.86], [-7.35, 3.52, 27.65], [-5.02, 3.56, 27.72], [-5.01, 3.55, 25.72], [-7.21, 3.59, 25.29], [-9.51, 5.78, 36.37], [-9.51, 7.99, 36.6], [-7.27, 5.78, 34.24], [-9.52, 5.78, 34.32], [-9.52, 5.78, 32.07], [-9.52, 3.57, 32.07], [-7.29, 5.78, 29.84], [-9.52, 5.78, 29.84], [-9.56, 5.78, 27.6], [-7.27, 5.78, 27.64], [-7.21, 5.78, 25.6], [-9.46, 5.78, 25.28], [-7.27, 7.99, 36.37], [-7.27, 1.36, 36.6], [-5.02, 7.99, 34.24], [-7.27, 7.99, 34.32], [-7.27, 7.99, 32.07], [-7.27, 5.78, 32.07], [-5.02, 7.99, 29.87], [-7.27, 7.99, 29.86], [-7.35, 8.04, 27.66], [-5.02, 7.98, 27.72], [-5.02, 7.98, 25.72], [-7.21, 7.97, 25.3], [-9.51, 1.36, 36.37], [-9.51, 3.57, 36.6], [-7.27, 1.35, 34.24], [-9.52, 1.35, 34.32], [-9.52, 1.36, 32.07], [-9.52, 7.99, 32.07], [-7.29, 1.36, 29.84], [-9.53, 1.36, 29.83], [-9.5, 1.35, 27.55], [-7.28, 1.35, 27.62], [-7.19, 1.36, 25.44], [-9.49, 1.36, 25.21], [-11.76, 3.57, 36.37], [-11.76, 5.78, 36.6], [-9.52, 3.57, 34.24], [-11.77, 3.57, 34.32], [-11.77, 3.57, 32.07], [-11.77, 1.36, 32.07], [-9.52, 3.57, 29.81], [-11.77, 3.57, 29.84], [-11.77, 3.58, 27.57], [-9.55, 3.57, 27.58], [-9.44, 3.57, 25.4], [-11.77, 3.58, 25.29], [-0.52, 5.78, 36.37], [-0.52, 7.99, 36.6], [-11.77, 5.78, 34.24], [-0.52, 5.78, 34.32], [-0.52, 5.78, 32.07], [-0.52, 3.57, 32.07], [-11.76, 5.78, 29.82], [-0.52, 5.78, 29.83], [-0.54, 5.78, 27.55], [-11.78, 5.79, 27.6], [-11.76, 5.8, 25.44], [-0.55, 5.78, 25.21], [-11.76, 7.99, 36.37], [-11.76, 1.36, 36.6], [-9.52, 7.99, 34.24], [-11.77, 7.99, 34.32], [-11.77, 7.99, 32.07], [-11.77, 5.78, 32.07], [-9.52, 7.99, 29.81], [-11.77, 7.99, 29.84], [-11.77, 8.0, 27.57], [-9.54, 7.99, 27.58], [-9.43, 7.99, 25.41], [-11.77, 8.01, 25.29], [-0.52, 1.36, 36.37], [-0.52, 3.57, 36.6], [-11.77, 1.35, 34.24], [-0.52, 1.35, 34.32], [-0.52, 1.36, 32.07], [-0.52, 7.99, 32.07], [-11.78, 1.36, 29.82], [-0.52, 1.36, 29.84], [-0.48, 1.35, 27.6], [-11.75, 1.36, 27.61], [-11.77, 1.38, 25.44], [-0.58, 1.36, 25.28]], "relaxed_positions_A": [[-0.46, 4.47, 6.6], [-2.91, 0.05, 6.62], [-5.77, 7.07, 7.16], [-4.35, 2.64, 7.16], [-1.8, 2.37, 7.34], [-1.57, 6.79, 7.34], [-5.12, 4.83, 8.31], [-4.99, 0.41, 8.31], [-0.82, 0.18, 8.42], [-2.55, 4.6, 8.43], [-6.64, 2.83, 9.44], [-3.48, 7.25, 9.44], [-0.28, 6.34, 9.91], [-3.1, 1.92, 9.92], [-5.71, 0.18, 10.82], [-4.41, 4.6, 10.82], [-1.8, 4.29, 10.97], [-1.57, 8.72, 10.97], [-4.99, 6.84, 11.98], [-5.13, 2.42, 11.98], [-0.98, 2.11, 12.14], [-2.39, 6.54, 12.14], [-6.55, 4.79, 13.06], [-3.57, 0.37, 13.06], [-0.2, 8.28, 13.55], [-3.17, 3.85, 13.55], [-5.76, 2.11, 14.48], [-4.36, 6.53, 14.48], [-1.75, 6.23, 14.64], [-1.62, 1.8, 14.64], [-4.99, 8.77, 15.63], [-5.13, 4.34, 15.63], [-0.98, 4.04, 15.79], [-2.39, 8.46, 15.79], [-6.55, 6.72, 16.71], [-3.57, 2.29, 16.71], [-0.2, 1.35, 17.21], [-3.17, 5.78, 17.21], [-5.76, 4.03, 18.13], [-4.36, 8.46, 18.13], [-1.75, 8.15, 18.29], [-1.62, 3.73, 18.29], [-4.95, 1.85, 19.29], [-5.17, 6.28, 19.29], [-0.96, 5.97, 19.41], [-2.35, 1.54, 19.53], [-6.57, 8.73, 20.43], [-3.55, 4.31, 20.43], [-0.29, 3.24, 20.68], [-3.09, 7.68, 20.89], [-6.05, 6.09, 21.79], [-4.07, 1.66, 21.79], [-1.48, 1.31, 22.15], [-1.37, 5.75, 22.03], [-5.09, 3.87, 22.67], [-5.04, 8.3, 22.67], [-0.67, 7.96, 23.43], [-0.72, 3.53, 23.46], [-6.8, 1.35, 23.55], [-3.28, 5.76, 23.55], [-7.2, 4.47, 6.6], [-9.66, 0.05, 6.62], [-12.51, 7.07, 7.16], [-11.09, 2.64, 7.16], [-8.55, 2.37, 7.34], [-8.31, 6.79, 7.34], [-11.87, 4.83, 8.31], [-11.74, 0.41, 8.31], [-7.57, 0.18, 8.42], [-9.29, 4.6, 8.43], [-13.39, 2.83, 9.44], [-10.23, 7.25, 9.44], [-7.02, 6.34, 9.91], [-9.85, 1.92, 9.92], [-12.46, 0.18, 10.82], [-11.15, 4.6, 10.82], [-8.55, 4.29, 10.97], [-8.32, 8.72, 10.97], [-11.74, 6.84, 11.98], [-11.87, 2.42, 11.98], [-7.73, 2.11, 12.14], [-9.14, 6.54, 12.14], [-13.29, 4.79, 13.06], [-10.32, 0.37, 13.06], [-6.95, 8.28, 13.55], [-9.92, 3.85, 13.55], [-12.51, 2.11, 14.48], [-11.1, 6.53, 14.48], [-8.5, 6.23, 14.64], [-8.37, 1.8, 14.64], [-11.74, 8.77, 15.63], [-11.87, 4.34, 15.63], [-7.73, 4.04, 15.79], [-9.14, 8.46, 15.79], [-13.29, 6.72, 16.71], [-10.32, 2.29, 16.71], [-6.95, 1.35, 17.21], [-9.92, 5.78, 17.21], [-12.51, 4.03, 18.13], [-11.1, 8.46, 18.13], [-8.5, 8.15, 18.29], [-8.37, 3.73, 18.29], [-11.76, 1.83, 19.12], [-11.84, 6.26, 19.12], [-7.76, 5.97, 19.53], [-9.15, 1.55, 19.42], [-13.39, 8.61, 20.32], [-10.22, 4.19, 20.32], [-7.02, 3.25, 20.89], [-9.82, 7.66, 20.68], [-12.43, 5.87, 21.45], [-11.18, 1.44, 21.44], [-8.74, 1.33, 22.05], [-8.63, 5.74, 22.16], [-11.84, 3.63, 22.52], [-11.75, 8.05, 22.52], [-9.36, 7.96, 23.46], [-9.41, 3.54, 23.43], [-11.97, 1.39, 23.58], [-11.54, 5.81, 23.58], [-2.78, 3.54, 36.41], [-2.78, 5.75, 36.64], [-0.53, 3.53, 34.28], [-2.78, 3.53, 34.36], [-2.78, 3.54, 32.11], [-2.78, 1.32, 32.11], [-0.53, 3.54, 29.82], [-2.78, 3.53, 29.89], [-2.73, 3.57, 27.67], [-0.51, 3.54, 27.62], [-0.64, 3.56, 25.43], [-2.83, 3.52, 25.33], [-5.03, 5.75, 36.41], [-5.03, 7.96, 36.64], [-2.78, 5.75, 34.28], [-5.03, 5.75, 34.36], [-5.03, 5.75, 32.11], [-5.03, 3.54, 32.11], [-2.8, 5.75, 29.84], [-5.04, 5.75, 29.92], [-5.0, 5.74, 27.72], [-2.76, 5.74, 27.66], [-2.89, 5.75, 25.47], [-5.05, 5.73, 25.38], [-2.78, 7.96, 36.41], [-2.78, 1.32, 36.64], [-0.53, 7.96, 34.28], [-2.78, 7.96, 34.36], [-2.78, 7.96, 32.11], [-2.78, 5.75, 32.11], [-0.53, 7.95, 29.82], [-2.78, 7.96, 29.89], [-2.73, 7.92, 27.67], [-0.51, 7.96, 27.61], [-0.63, 7.94, 25.43], [-2.83, 7.97, 25.32], [-5.03, 1.33, 36.41], [-5.03, 3.54, 36.64], [-2.78, 1.32, 34.28], [-5.03, 1.32, 34.36], [-5.03, 1.32, 32.11], [-5.03, 7.96, 32.11], [-2.78, 1.32, 29.86], [-5.02, 1.32, 29.92], [-5.06, 1.31, 27.72], [-2.78, 1.32, 27.64], [-2.83, 1.32, 25.58], [-5.0, 1.31, 25.38], [-7.28, 3.54, 36.41], [-7.28, 5.75, 36.64], [-5.03, 3.53, 34.28], [-7.28, 3.53, 34.36], [-7.28, 3.54, 32.11], [-7.28, 1.32, 32.11], [-5.03, 3.53, 29.87], [-7.28, 3.54, 29.89], [-7.33, 3.5, 27.67], [-5.02, 3.53, 27.71], [-5.02, 3.52, 25.69], [-7.23, 3.55, 25.31], [-9.52, 5.75, 36.41], [-9.52, 7.96, 36.64], [-7.28, 5.75, 34.28], [-9.53, 5.75, 34.36], [-9.53, 5.75, 32.11], [-9.53, 3.54, 32.11], [-7.28, 5.74, 29.86], [-9.52, 5.75, 29.88], [-9.55, 5.75, 27.61], [-7.28, 5.75, 27.63], [-7.22, 5.74, 25.58], [-9.48, 5.75, 25.32], [-7.28, 7.96, 36.41], [-7.28, 1.32, 36.64], [-5.03, 7.96, 34.28], [-7.28, 7.96, 34.36], [-7.28, 7.96, 32.11], [-7.28, 5.75, 32.11], [-5.03, 7.96, 29.87], [-7.28, 7.96, 29.89], [-7.33, 8.0, 27.67], [-5.03, 7.95, 27.71], [-5.04, 7.94, 25.69], [-7.23, 7.95, 25.33], [-9.52, 1.33, 36.41], [-9.52, 3.54, 36.64], [-7.28, 1.32, 34.28], [-9.53, 1.32, 34.36], [-9.53, 1.32, 32.11], [-9.53, 7.96, 32.11], [-7.26, 1.33, 29.84], [-9.53, 1.32, 29.87], [-9.53, 1.32, 27.58], [-7.3, 1.32, 27.66], [-7.17, 1.33, 25.47], [-9.5, 1.33, 25.29], [-11.77, 3.54, 36.41], [-11.77, 5.75, 36.64], [-9.53, 3.53, 34.28], [-11.78, 3.53, 34.36], [-11.78, 3.54, 32.11], [-11.78, 1.32, 32.11], [-9.53, 3.53, 29.82], [-11.77, 3.54, 29.87], [-11.78, 3.54, 27.58], [-9.55, 3.54, 27.61], [-9.44, 3.52, 25.43], [-11.77, 3.55, 25.33], [-0.53, 5.75, 36.41], [-0.53, 7.96, 36.64], [-11.78, 5.75, 34.28], [-0.53, 5.75, 34.36], [-0.53, 5.75, 32.11], [-0.53, 3.54, 32.11], [-11.76, 5.75, 29.82], [-0.53, 5.75, 29.87], [-0.53, 5.75, 27.58], [-11.78, 5.75, 27.63], [-11.71, 5.76, 25.44], [-0.56, 5.75, 25.29], [-11.77, 7.96, 36.41], [-11.77, 1.32, 36.64], [-9.53, 7.96, 34.28], [-11.78, 7.96, 34.36], [-11.78, 7.96, 32.11], [-11.78, 5.75, 32.11], [-9.53, 7.97, 29.82], [-11.78, 7.96, 29.87], [-11.77, 7.96, 27.58], [-9.55, 7.96, 27.62], [-9.42, 7.98, 25.43], [-11.78, 7.97, 25.33], [-0.53, 1.33, 36.41], [-0.53, 3.54, 36.64], [-11.78, 1.32, 34.28], [-0.53, 1.32, 34.36], [-0.53, 1.32, 32.11], [-0.53, 7.96, 32.11], [-11.79, 1.32, 29.82], [-0.54, 1.32, 29.88], [-0.51, 1.33, 27.61], [-11.77, 1.33, 27.63], [-11.83, 1.34, 25.45], [-0.58, 1.33, 25.32]], "largest_force_eV_per_A": 0.055}, "notes_on_the_results": {"warnings": ["The joined cell has rearranged, moving an atom of H in BaH₂ by 1.7 Å, and another search could end elsewhere.", "The comparison with measurements had no search of the whole zone, and took every spin–orbit shift from r²SCAN, so it doesn't test how the edges of BaH₂ are found here."]}, "run_times": ["structure search with the learned potential PET-MAD and D3 (264 atoms): 589 s on 16 vCPUs (Intel Xeon).", "r²SCAN+rVV10 potentials and edges of a bulk crystal in our DFT code (12 atoms): 6 s on 16 vCPUs (AMD EPYC).", "HSE06 band edges of a bulk crystal in our DFT code (12 atoms): 14 s on 16 vCPUs (Intel Xeon).", "r²SCAN+rVV10 relaxation of a slab in our DFT code, 3 runs (120 to 264 atoms): 86 to 1,037 s each on 16 vCPUs (Intel Xeon).", "r²SCAN+rVV10 single point of a slab in our DFT code (264 atoms): 462 s on 60 vCPUs (Intel Xeon).", "r²SCAN+rVV10 single point of a slab in our DFT code, 2 runs (120 to 144 atoms): 162 to 242 s each on 16 vCPUs (Intel Xeon).", "HSE06 band edges of BaH₂, at listed points and over the zone, in our DFT code (12 atoms): 13 s on 16 vCPUs (Intel Xeon)."]}